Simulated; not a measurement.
{"formula": "Ca3La2Sn4", "space_group": "P2_1/c", "property": "orbital make-up of the electronic states", "method": {"name": "r²SCAN, with Löwdin's projections of the states", "program": "our DFT code", "known_error": "In our tests on 61 crystals, our DFT code and VASP agreed within 0.05 eV on a centre and 1 point on a share nine times in ten, but another choice of orbitals often changes a share by 10 to 60% of itself, and typically moves a centre by 0.1 eV, or by 0.3 for an early metal's d and 0.7 for a metal's p."}, "notes": ["Our DFT code projects the states on free atoms' orbitals, made orthogonal by Löwdin's method, and our own script averages over energy, so counts and shares are approximate.", "A shell's centre is the mean energy of the middle 80% of its filled states, over all its element's atoms, and its marks are the means around their 10% and 90% points. Its count includes its share of the bonds, so a formally empty shell has one too.", "Energies are from the valence-band top, and states are counted down to −12 eV, or −17 for La 5d, Sn 5s and Sn 5p. A shell may have gaps between its marks, so its centre is a mean and needn't be a level. Weight in a distant band can pull a mark far out, and the centre too.", "The shares of the highest filled and the lowest empty state are means over any states that are degenerate with them. Those within 0.3 eV can differ, since a flatter band nearby can outweigh that state.", "The rest of the states lies in shells that aren't named, such as most elements' outer s, or in no orbital, as between the atoms. Most metals' empty p shells aren't projected on, so their neighbours' counts and shares take in part of that weight.", "The empty d shell of Ca is projected on for the shares, and not for the counts.", "The d shells of Ca and La are wide enough to take in part of the neighbours' states, so their weight in the filled states can be too high.", "The f shell of La is empty in the free atom, so its count is mixed in from other states, and its weight in the filled states depends much on the projection.", "r²SCAN puts the empty f levels of La too low, so their share of the lowest empty states can be too high.", "These states are calculated without spin–orbit coupling, which would split Sn 5p."], "caution": "The crystal's structure or ground state is in some doubt; see the notes after the results.", "structure": {"cell": {"a": 8.536, "b": 8.585, "c": 8.03, "beta": 106.68}, "sites": [["Ca", "2a", 0, 0, 0], ["Ca", "4e", 0.2542, 0.1742, 0.7499], ["La", "4e", 0.3051, 0.6866, 0.9259], ["Sn", "4e", 0.0112, 0.6233, 0.127], ["Sn", "4e", 0.4222, 0.0316, 0.1407]], "relaxed_in": "r²SCAN", "starting_structure": "a guess, made by putting other elements into another crystal's structure, and relaxing or resizing it with learned potentials"}, "values": {"filled_shells": {"La 5d": {"electrons_per_atom": 2.0, "centre_eV": -1.82, "lower_mark_eV": -5.9, "upper_mark_eV": -0.6}, "La 4f": {"electrons_per_atom": 0.1, "centre_eV": -1.08, "lower_mark_eV": -3.4, "upper_mark_eV": -0.3}, "Sn 5s": {"electrons_per_atom": 1.5, "centre_eV": -7.06, "lower_mark_eV": -8.3, "upper_mark_eV": -5.2}, "Sn 5p": {"electrons_per_atom": 3.5, "centre_eV": -1.67, "lower_mark_eV": -3.4, "upper_mark_eV": -0.6}}, "shares_within_0.3_eV_of_the_valence_band_top_percent": {"Sn 5p": 50, "Ca 3d": 24, "La 5d": 18, "La 4f": 4, "Sn 5s": 1, "the rest": 3}, "shares_within_0.3_eV_of_the_conduction_band_bottom_percent": {"La 5d": 48, "Sn 5p": 20, "Ca 3d": 20, "La 4f": 4, "Sn 5s": 2, "the rest": 7}, "shares_of_the_highest_filled_state_percent": {"Sn 5p": 52, "Ca 3d": 28, "La 5d": 12, "La 4f": 7, "the rest": 2}, "shares_of_the_lowest_empty_state_percent": {"La 5d": 53, "Ca 3d": 21, "Sn 5p": 14, "Sn 5s": 3, "La 4f": 2, "the rest": 7}}, "ground_state": {"method": "r²SCAN", "program": "our DFT code", "energy_above_hull_meV_per_atom": 0, "magnetic_order": "none"}, "notes_on_the_results": {"notes": ["The remaining notes are on the crystal's structure and ground state.", "In r²SCAN, a gap as narrow as this crystal's is often half the real one, or less."]}, "run_times": {"this_property": ["Our DFT code, r²SCAN single point with density of states, 2 runs (18 atoms, 4×4×4 k-mesh, 392-point k-mesh for the density of states): 63 to 91 s each on 16 vCPUs (AMD EPYC).", "Of these, the runs added for the analysis of the shells (methods run: r²SCAN) used 17 vCPU-minutes.", "Of these, the runs added for the analysis of the band edges (methods run: r²SCAN) used 24 vCPU-minutes.", "A calculation may also rest on runs that weren't added for it."]}}